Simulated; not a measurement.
{"series": "The size of Re on a site of Ga in crystals with a gap, at the charge +2", "what_changes": "the host", "about": "These values are gathered from the members' own records, and the series may have further members that aren't given here. A pair of members is compared in the methods that have both. The methods disagree on it if two put it in opposite orders, each by more than any stated margin, and it's otherwise too close to tell if one is within that margin. Signs are counted likewise. A percentage is null where the mean size is within the margin. Agreement between methods doesn't show that they're right.", "quantities": [{"quantity": "the relaxation volume with the Fermi level tied to the conduction band's edge, in Å³", "methods_and_checks": ["Plane-wave PAW DFT, from supercells' stresses, with each method on its own lattice. Against measurements, and as a share of their mean size, HSE06 missed the volumes of 12 dopants in Si, Ge, GaAs and diamond by 20% on average, the pressure shifts of 16 levels in Si, Ge, GaAs and InP by 19%, and the traceless dipoles of 6 defects in Si and diamond by 26%, with every clear sign right. Most of those levels' shifts are largely the band's own. No other host was checked, and so no oxide or nitride."], "members": [{"member": "crystalline InGaZnO4 with Ga and Zn ordered", "HSE06": 18.5, "DD-r²SCAN": 18.1, "r²SCAN": 17.8}, {"member": "wurtzite GaN", "HSE06": 17.8, "DD-r²SCAN": 17.6, "r²SCAN": 17.5, "HSEsol": 17.1}, {"member": "β-Ga2O3", "HSE06": 19.2, "DD-r²SCAN": 18.8, "r²SCAN": 18.7}], "agreement": {"margin": 0.7, "all methods": {"on_each_member's_sign": {"agree": 3, "disagree": 0}, "on_each_pair's_order": {"agree": 1, "disagree": 0, "too_close_to_tell": 2}}, "DD-r²SCAN against HSE06": {"on_each_member's_sign": {"agree": 3, "disagree": 0}, "on_each_pair's_order": {"agree": 1, "disagree": 0, "too_close_to_tell": 2}, "mean_difference": -0.333, "mean_absolute_difference_as_percent_of_the_mean_size": 1.8, "mean_absolute_difference_in_changes_between_members_as_percent_of_their_mean_size": 14.3}, "r²SCAN against HSE06": {"on_each_member's_sign": {"agree": 3, "disagree": 0}, "on_each_pair's_order": {"agree": 1, "disagree": 0, "too_close_to_tell": 2}, "mean_difference": -0.5, "mean_absolute_difference_as_percent_of_the_mean_size": 2.7, "mean_absolute_difference_in_changes_between_members_as_percent_of_their_mean_size": 28.6}}}]}